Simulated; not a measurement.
{"material": "P6₃/mmc Cr₂AlC(0001) on I-42d CuBSe₂(110)", "family": "metals on semiconductors and insulators", "design": {"substrate": "CuBSe2", "film": "Cr2AlC", "fit": 1}, "method": "One abrupt interface between two stoichiometric slabs in vacuum, at 0 K, with the film strained to the substrate. Indices are on the axes of each space group's standard setting. Each crystal was relaxed beforehand in r²SCAN+rVV10 in VASP. The learned potential PET-MAD ranked its faces and endings, and with D3 chose the arrangement, and but for magnetic metals and some other magnets set the film's thinning and inner displacements and each slab's far face, which DFT holds as they are. r²SCAN+rVV10 in our DFT code (PAW, 480 eV, dipole correction) relaxed up to 6 Å on each side of the interface, and the same atoms of each slab alone, for up to three pairs of endings. The values are those of the pair with the highest work of separation less the cost of its two cuts, which is the potential's less what the bare slabs gain in DFT. Band edges are those of the unstrained bulk crystals in HSE06, plus any spin–orbit shift from r²SCAN in VASP, lined up by the atoms' potentials in each slab's middle, and followed to the interface along any field there.", "check_against_measurements": {"summary": "The barriers were compared with published measurements on 249 pairs, whatever face was measured and with a pair's two barriers related by its measured gap, and were 0.45 eV off for electrons and 0.53 for holes (root mean square), with the largest misses on wide gaps. Their differences between two substrates under one metal beat predicting none, though for electrons only narrowly without the gaps of over 5 eV, but those between two metals on one substrate didn't: they were 0.44 eV off against 0.38, though 70% of those measured at 0.2 eV or more had the right sign. The works were compared with those of 62 pairs, mostly from liquid drops on ceramics or glass and then raised by 28% (the median by which the solid metals' calculated surface energies exceed their liquids' measured surface tensions), and were 0.76 J/m² too high on average, most of all on nitrides, SiC and diamond, and their differences were worse than predicting none (1.04 against 0.54 J/m²). The dipole is unchecked. Where two metals' barriers were calculated to differ by 0.65 eV or more, the measured difference was typically a third of that, so a ranking of metals is the calculation's, and may not hold in real contacts. The 25 electron barriers that were calculated at 0.6 eV or less, with 1.5 eV or more for holes, were 0.5 eV too low on average. About a fifth of the library was added after this comparison: most of its magnets, ordered alloys and semimetals, every crystal of over 24 atoms, and those with Pr, Nd or a noble gas. Eleven electron barriers with those metals, seven of them Cr's, were then 0.77 eV off, or 0.43 without Cr on BN, which was 2.2 eV too low. Three more were stopped unfinished.", "properties": {"electron barrier": {"bar": "missed, with an error in a change of substrate of 0.63 eV, against a bar of 0.40 and 1.31 for predicting no change", "least_change_taken_as_resolved": "0.65 eV"}, "hole barrier": {"bar": "missed, with an error in a change of substrate of 0.80 eV, against a bar of 0.40 and 1.71 for predicting no change", "least_change_taken_as_resolved": "0.8 eV"}}, "failed": {"a barrier's change between two metals on one substrate": "an error of 0.44 eV, against a bar of 0.40 and 0.38 for predicting no change", "work of separation": "an error in a change of 1.04 J/m², against a bar of 0.45 and 0.54 for predicting no change"}}, "known_limit": "Against measurements of liquid metals on crystals with a gap, this method's works of separation did worse than predicting no change. They are those of ideal, clean faces, and can be many times the measured ones, above all on diamond, SiC and nitrides. Our DFT code often warns that a k-mesh, which is shifted off Γ, lacks the crystal's symmetry. For 107 bulk crystals with that warning, the HSE06 gaps were within 0.1 eV of VASP's. Its effect on the slabs is untested.", "warnings": ["Cr₂AlC is taken to have no magnetic order, and so has no spin here, whether or not r²SCAN would give it a moment.", "Nothing tests how far the two crystals would react in time, or whether this interface could be grown. Other faces, endings or oxygen contents can give very different values."], "caution": "Some of these results are doubtful; see the notes after them.", "substrate": {"formula": "CuBSe2", "space_group": "I-42d", "lattice_lengths_A": [5.273, 5.273, 9.643], "face": "(110)", "cells_in_the_ending": 1, "outer_planes_before_relaxing": "CuBSe, Se at 0.3 Å, CuBSe at 2.0 Å, Se at 2.2 Å", "on_the_relaxed_bare_face": "each element's outermost atom lies at a depth of 0.0 Å for Se, 0.9 Å for Cu and 1.1 Å for B", "hse06_gap_eV": 2.34, "r2scan_rvv10_gap_without_spin_orbit_coupling_eV": 1.66, "spin_orbit_coupling_included": true, "bare_ionisation_energy_eV": 5.45, "bare_electron_affinity_eV": 3.1}, "film": {"formula": "Cr2AlC", "space_group": "P6_3/mmc", "lattice_lengths_A": [2.824, 2.824, 12.603], "face": "(0001)", "cells_in_the_ending": 1, "outer_planes_before_relaxing": "Cr, C at 1.1 Å, Cr at 2.1 Å", "on_the_relaxed_bare_face": "each element's outermost atom lies at a depth of 0.0 Å for Cr, 1.0 Å for C and 4.2 Å for Al", "note": "The lattice lengths are the unstrained crystal's, and the bare levels the strained film's.", "bare_work_function_eV": 4.76}, "fit": "16 cells of Cr₂AlC(0001) on 3 of CuBSe₂(110), with [10-10] along [001], in 107.9 Å² and 248 atoms; the film is strained by −1.0% and −1.4% in the plane and +0.5% along its normal", "values": {"electron_barrier_eV": 1.32, "hole_barrier_eV": 1.03, "work_of_separation_J_per_m2": 2.79, "shortest_distance_across_A": 2.02, "interface_dipole_eV": 0.34}, "standard_errors": {}, "definitions": {"electron_barrier_eV": "The substrate's conduction edge less the Fermi level.", "hole_barrier_eV": "The Fermi level less the substrate's valence edge.", "work_of_separation_J_per_m2": "The energy to part the interface into two relaxed slabs, with the film still strained.", "shortest_distance_across_A": "The shortest distance between an atom of the substrate and one of the film.", "interface_dipole_eV": "How far joining raises the film's levels against the substrate's, from where a common vacuum level puts them."}, "search": ["the learned potential PET-MAD, with D3's dispersion, relaxed 32 placings of 2 pairs of endings, and has a work of separation of 2.67 J/m² for this one", "CuBSe₂ ends, before relaxing and in one cell of its face, in CuBSe, Se at 0.3 Å, CuBSe at 2.0 Å, Se at 2.2 Å", "Cr₂AlC ends, before relaxing and in one cell of its face, in Cr, C at 1.1 Å, Cr at 2.1 Å"], "other_endings": [], "bonding": "shortest distance across 2.02 Å (Cr–B, the film's atom first); contacts within 1.17 times their covalent radii and 0.7 Å of both atoms' shortest: Cr–B 8.3 per nm² at 2.02–2.53 Å, Cr–Se 14.8 per nm² at 2.33–2.63 Å, Cr–Cu 7.4 per nm² at 2.38–2.80 Å", "structure": {"cell_A": [[-7.628, 5.899, 0.0], [-3.029, -11.799, 0.0], [0.0, 0.0, 43.2]], "symbols": "Se Cu B Se Se Cu B Se Se Cu B Se Se Cu B Se Se Cu B Se Se Cu B Se Se Cu B Se Se Cu B Se Se Cu B Se Se Cu B Se Se Cu B Se Se Cu B Se Se Cu B Se Se Cu B Se Se Cu B Se Se Cu B Se Se Cu B Se Se Cu B Se Se Cu B Se Se Cu B Se Se Cu B Se Se Cu B Se Se Cu B Se Se Cu B Se Se Cu B Se Se Cu B Se Se Cu B Se Se Cu B Se Se Cu B Se Se Cu B Se Al Cr C Cr Al Cr C Cr Al Cr C Cr Al Cr C Cr Al Cr C Cr Al Cr C Cr Al Cr C Cr Al Cr C Cr Al Cr C Cr Al Cr C Cr Al Cr C Cr Al Cr C Cr Al Cr C Cr Al Cr C Cr Al Cr C Cr Al Cr C Cr Al Cr C Cr Al Cr C Cr Al Cr C Cr Al Cr C Cr Al Cr C Cr Al Cr C Cr Al Cr C Cr Al Cr C Cr Al Cr C Cr Al Cr C Cr Al Cr C Cr Al Cr C Cr Al Cr C Cr Al Cr C Cr Al Cr C Cr Al Cr C Cr", "substrate_atoms": 120, "positions_from_the_learned_potential_A": [[-6.96, 0.95, 6.62], [-8.76, -0.19, 7.55], [-6.63, 2.56, 7.62], [-3.24, -2.5, 7.27], [-7.85, 3.62, 8.81], [-6.22, 0.22, 8.78], [-2.2, -2.96, 8.99], [-2.38, -5.03, 9.2], [-3.1, -2.08, 10.69], [-6.83, 2.96, 10.87], [-1.52, -5.9, 10.87], [-7.16, 0.61, 11.01], [-2.57, -5.3, 12.55], [-2.28, -2.95, 12.72], [-6.1, 0.0, 12.72], [-7.71, 3.82, 12.89], [-6.94, 0.87, 14.41], [-1.51, -5.9, 14.59], [-6.86, 2.95, 14.59], [-3.34, -2.35, 14.76], [-7.92, 3.55, 16.28], [-6.1, 0.0, 16.45], [-2.28, -2.95, 16.45], [-2.36, -5.03, 16.62], [-3.13, -2.08, 18.14], [-6.86, 2.95, 18.31], [-1.51, -5.9, 18.31], [-7.15, 0.6, 18.49], [-2.58, -5.29, 20.0], [-2.3, -2.95, 20.23], [-6.07, -0.02, 20.15], [-7.73, 3.81, 20.4], [-6.85, 0.84, 21.85], [-9.04, -0.24, 21.81], [-6.74, 2.98, 22.03], [-3.37, -2.51, 22.41], [-7.5, 3.57, 23.9], [-4.09, -5.2, 23.85], [-3.48, -3.18, 24.39], [-1.58, -5.58, 24.1], [-3.9, -10.85, 6.62], [-2.67, -0.19, 7.55], [-3.56, -9.24, 7.62], [-4.77, 3.39, 7.27], [-4.79, -8.18, 8.81], [-3.16, -11.58, 8.78], [-6.76, -8.86, 8.99], [-3.91, 0.87, 9.2], [-7.66, -7.98, 10.69], [-3.76, -8.84, 10.87], [-3.05, -0.0, 10.87], [-1.06, 0.61, 11.01], [-4.11, 0.6, 12.55], [-3.81, 2.95, 12.72], [-3.03, -11.8, 12.72], [-4.64, -7.98, 12.89], [-3.88, -10.93, 14.41], [-3.05, 0.0, 14.59], [-3.8, -8.85, 14.59], [-4.87, 3.55, 14.76], [-4.85, -8.25, 16.28], [-0.0, 0.0, 16.45], [-3.81, 2.95, 16.45], [-3.9, 0.87, 16.62], [-7.69, -7.98, 18.14], [-3.8, -8.85, 18.31], [-3.05, 0.0, 18.31], [-1.06, 0.6, 18.49], [-4.09, 0.57, 20.01], [-3.79, 2.91, 20.14], [-7.62, 5.89, 20.16], [-4.68, -7.96, 20.33], [-3.98, -10.9, 21.77], [-3.07, -0.22, 21.97], [-3.8, -8.81, 21.97], [-4.8, 3.52, 22.26], [-4.66, -8.25, 23.9], [-6.15, -0.11, 23.92], [-7.65, -8.09, 24.34], [-3.57, 0.77, 24.07], [-5.43, -4.95, 6.62], [-7.23, -6.09, 7.55], [-5.09, -3.34, 7.62], [-9.34, -2.5, 7.27], [-6.32, -2.28, 8.81], [-4.69, -5.68, 8.78], [-8.3, -2.96, 8.99], [-8.48, -5.03, 9.2], [-9.19, -2.08, 10.69], [-5.29, -2.94, 10.87], [-7.62, -5.9, 10.87], [-5.62, -5.29, 11.01], [-8.67, -5.3, 12.55], [-8.38, -2.95, 12.72], [-4.56, -5.9, 12.72], [-6.18, -2.08, 12.89], [-5.41, -5.03, 14.41], [-7.61, -5.9, 14.59], [-5.33, -2.95, 14.59], [-9.44, -2.35, 14.76], [-6.39, -2.35, 16.28], [-4.56, -5.9, 16.45], [-8.38, -2.95, 16.45], [-8.46, -5.03, 16.62], [-9.22, -2.08, 18.14], [-5.33, -2.95, 18.31], [-7.61, -5.9, 18.31], [-5.62, -5.3, 18.49], [-8.68, -5.28, 19.99], [-8.36, -2.94, 20.19], [-4.56, -5.91, 20.16], [-6.18, -2.09, 20.37], [-5.39, -5.07, 21.87], [-7.58, -5.95, 21.93], [-5.3, -2.94, 22.04], [-9.5, -2.51, 22.32], [-6.51, -2.74, 23.76], [-0.6, 0.11, 23.92], [-9.56, -2.73, 24.4], [-8.61, -5.37, 24.02], [-4.09, -3.56, 36.58], [-2.82, -4.55, 34.4], [-4.31, -5.16, 33.33], [-4.09, -3.56, 32.24], [-2.82, -4.56, 30.15], [-4.11, -3.6, 28.05], [-4.31, -5.15, 26.87], [-2.81, -4.48, 25.85], [-5.14, -0.98, 36.58], [-3.87, -1.97, 34.4], [-5.36, -2.58, 33.33], [-5.14, -0.98, 32.24], [-3.87, -1.98, 30.15], [-5.15, -0.97, 28.11], [-5.33, -2.56, 26.98], [-3.82, -1.95, 25.95], [-7.91, -0.61, 36.58], [-6.63, -1.6, 34.4], [-8.12, -2.21, 33.33], [-7.9, -0.61, 32.24], [-6.64, -1.61, 30.15], [-7.9, -0.62, 28.05], [-8.09, -2.2, 26.95], [-6.56, -1.56, 25.92], [-1.33, -3.93, 36.58], [-7.68, 0.98, 34.4], [-1.54, -5.53, 33.33], [-1.32, -3.93, 32.24], [-7.68, 0.98, 30.15], [-1.32, -3.93, 28.08], [-1.55, -5.52, 27.04], [-7.75, 0.95, 25.9], [-2.38, -1.35, 36.58], [-1.11, -2.33, 34.4], [-2.6, -2.95, 33.33], [-2.37, -1.35, 32.24], [-1.09, -2.33, 30.15], [-2.35, -1.33, 28.09], [-2.61, -2.93, 27.06], [-1.16, -2.36, 25.9], [-3.43, 1.23, 36.58], [-2.16, 0.25, 34.4], [-3.65, -0.37, 33.33], [-3.43, 1.23, 32.24], [-2.15, 0.27, 30.14], [-3.41, 1.3, 28.05], [-3.65, -0.35, 27.09], [-2.23, 0.25, 25.96], [-7.51, -7.98, 36.58], [-6.24, -8.97, 34.4], [-4.7, 2.21, 33.33], [-7.51, -7.99, 32.24], [-6.23, -8.95, 30.14], [-7.46, -8.01, 27.99], [-4.7, 2.22, 26.91], [-6.29, -8.99, 25.57], [-6.2, 1.6, 36.58], [-4.92, 0.62, 34.4], [-6.41, 0.0, 33.33], [-6.19, 1.6, 32.24], [-4.92, 0.63, 30.15], [-6.19, 1.63, 28.03], [-6.43, 0.02, 27.0], [-4.89, 0.57, 25.99], [-7.25, 4.18, 36.58], [-5.97, 3.2, 34.4], [-7.46, 2.58, 33.33], [-7.24, 4.18, 32.24], [-5.96, 3.21, 30.13], [-7.25, 4.18, 28.03], [-7.5, 2.57, 26.96], [-5.99, 3.22, 25.84], [-3.7, -10.93, 36.58], [-10.05, -6.02, 34.4], [-0.89, -0.74, 33.33], [-3.69, -10.94, 32.24], [-10.05, -6.01, 30.12], [-3.69, -10.91, 27.99], [-0.89, -0.74, 26.94], [-10.02, -6.03, 25.92], [-4.75, -8.35, 36.58], [-3.48, -9.34, 34.4], [-4.97, -9.95, 33.33], [-4.74, -8.36, 32.24], [-3.48, -9.33, 30.12], [-4.76, -8.37, 27.98], [-4.97, -9.94, 26.89], [-3.46, -9.24, 25.76], [-5.8, -5.77, 36.58], [-4.53, -6.76, 34.4], [-6.02, -7.37, 33.33], [-5.8, -5.78, 32.24], [-4.54, -6.76, 30.12], [-5.81, -5.77, 27.91], [-6.02, -7.39, 26.84], [-4.52, -6.81, 25.86], [-8.57, -5.4, 36.58], [-7.29, -6.39, 34.4], [-8.78, -7.0, 33.33], [-8.56, -5.41, 32.24], [-7.28, -6.39, 30.11], [-8.52, -5.38, 27.99], [-8.77, -7.03, 26.97], [-7.39, -6.44, 25.79], [-9.62, -2.82, 36.58], [-8.34, -3.81, 34.4], [-9.83, -4.42, 33.33], [-9.61, -2.83, 32.24], [-8.34, -3.81, 30.13], [-9.6, -2.84, 28.03], [-9.83, -4.41, 26.91], [-8.4, -3.79, 25.79], [-3.04, -6.14, 36.58], [-9.39, -1.23, 34.4], [-3.26, -7.74, 33.33], [-3.03, -6.15, 32.24], [-9.4, -1.23, 30.14], [-3.06, -6.14, 28.02], [-3.24, -7.74, 26.94], [-9.35, -1.26, 25.89], [-6.86, -3.19, 36.58], [-5.58, -4.18, 34.4], [-7.07, -4.79, 33.33], [-6.85, -3.2, 32.24], [-5.59, -4.19, 30.13], [-6.86, -3.24, 27.99], [-7.04, -4.78, 26.82], [-5.5, -4.02, 25.76]], "relaxed_positions_A": [[-6.96, 0.95, 6.62], [-8.76, -0.19, 7.55], [-6.63, 2.56, 7.62], [-3.24, -2.5, 7.27], [-7.85, 3.62, 8.81], [-6.22, 0.22, 8.78], [-2.2, -2.96, 8.99], [-2.38, -5.03, 9.2], [-3.1, -2.08, 10.69], [-6.83, 2.96, 10.87], [-1.52, -5.9, 10.87], [-7.16, 0.61, 11.01], [-2.57, -5.3, 12.55], [-2.28, -2.95, 12.72], [-6.1, 0.0, 12.72], [-7.71, 3.82, 12.89], [-6.94, 0.87, 14.41], [-1.51, -5.9, 14.59], [-6.86, 2.95, 14.59], [-3.34, -2.35, 14.76], [-7.92, 3.55, 16.28], [-6.1, 0.0, 16.45], [-2.28, -2.95, 16.45], [-2.36, -5.03, 16.62], [-3.13, -2.08, 18.14], [-6.86, 2.95, 18.31], [-1.51, -5.9, 18.31], [-7.15, 0.6, 18.49], [-2.57, -5.29, 20.0], [-2.29, -2.94, 20.24], [-6.07, -0.03, 20.14], [-7.71, 3.81, 20.4], [-6.83, 0.84, 21.84], [-9.03, -0.24, 21.82], [-6.71, 2.96, 22.02], [-3.33, -2.5, 22.43], [-7.51, 3.49, 23.88], [-4.15, -5.23, 23.87], [-3.57, -3.22, 24.42], [-1.57, -5.58, 24.12], [-3.9, -10.85, 6.62], [-2.67, -0.19, 7.55], [-3.56, -9.24, 7.62], [-4.77, 3.39, 7.27], [-4.79, -8.18, 8.81], [-3.16, -11.58, 8.78], [-6.76, -8.86, 8.99], [-3.91, 0.87, 9.2], [-7.66, -7.98, 10.69], [-3.76, -8.84, 10.87], [-3.05, -0.0, 10.87], [-1.06, 0.61, 11.01], [-4.11, 0.6, 12.55], [-3.81, 2.95, 12.72], [-3.03, -11.8, 12.72], [-4.64, -7.98, 12.89], [-3.88, -10.93, 14.41], [-3.05, 0.0, 14.59], [-3.8, -8.85, 14.59], [-4.87, 3.55, 14.76], [-4.85, -8.25, 16.28], [0.0, 0.0, 16.45], [-3.81, 2.95, 16.45], [-3.9, 0.87, 16.62], [-7.69, -7.98, 18.14], [-3.8, -8.85, 18.31], [-3.05, 0.0, 18.31], [-1.06, 0.6, 18.49], [-4.09, 0.58, 20.0], [-3.79, 2.93, 20.16], [-7.63, 5.89, 20.17], [-4.65, -7.97, 20.35], [-3.96, -10.92, 21.79], [-3.07, -0.21, 21.98], [-3.79, -8.82, 21.99], [-4.79, 3.55, 22.3], [-4.65, -8.3, 23.94], [-6.18, -0.16, 23.91], [-7.65, -8.05, 24.37], [-3.59, 0.78, 24.07], [-5.43, -4.95, 6.62], [-7.23, -6.09, 7.55], [-5.09, -3.34, 7.62], [-9.34, -2.5, 7.27], [-6.32, -2.28, 8.81], [-4.69, -5.68, 8.78], [-8.3, -2.96, 8.99], [-8.48, -5.03, 9.2], [-9.19, -2.08, 10.69], [-5.29, -2.94, 10.87], [-7.62, -5.9, 10.87], [-5.62, -5.29, 11.01], [-8.67, -5.3, 12.55], [-8.38, -2.95, 12.72], [-4.56, -5.9, 12.72], [-6.18, -2.08, 12.89], [-5.41, -5.03, 14.41], [-7.61, -5.9, 14.59], [-5.33, -2.95, 14.59], [-9.44, -2.35, 14.76], [-6.39, -2.35, 16.28], [-4.56, -5.9, 16.45], [-8.38, -2.95, 16.45], [-8.46, -5.03, 16.62], [-9.22, -2.08, 18.14], [-5.33, -2.95, 18.31], [-7.61, -5.9, 18.31], [-5.62, -5.3, 18.49], [-8.68, -5.27, 19.98], [-8.37, -2.91, 20.23], [-4.56, -5.91, 20.17], [-6.17, -2.09, 20.36], [-5.37, -5.05, 21.85], [-7.58, -5.92, 21.93], [-5.27, -2.91, 22.04], [-9.49, -2.51, 22.36], [-6.5, -2.72, 23.7], [-0.55, -0.04, 23.89], [-9.53, -2.74, 24.44], [-8.56, -5.34, 24.05], [-4.11, -3.54, 36.57], [-2.83, -4.53, 34.39], [-4.32, -5.15, 33.32], [-4.1, -3.55, 32.23], [-2.83, -4.55, 30.15], [-4.12, -3.58, 28.07], [-4.33, -5.14, 26.88], [-2.82, -4.5, 25.87], [-5.16, -0.96, 36.57], [-3.88, -1.95, 34.39], [-5.37, -2.57, 33.32], [-5.15, -0.97, 32.23], [-3.88, -1.97, 30.15], [-5.16, -0.97, 28.11], [-5.35, -2.57, 26.99], [-3.83, -1.99, 25.99], [-7.92, -0.59, 36.57], [-6.64, -1.58, 34.39], [-8.13, -2.2, 33.32], [-7.91, -0.6, 32.23], [-6.65, -1.6, 30.15], [-7.91, -0.62, 28.07], [-8.11, -2.2, 26.96], [-6.59, -1.57, 25.94], [-1.34, -3.91, 36.57], [-7.7, 1.0, 34.39], [-1.56, -5.52, 33.32], [-1.34, -3.92, 32.23], [-7.68, 0.99, 30.15], [-1.35, -3.92, 28.09], [-1.55, -5.51, 27.05], [-7.76, 0.96, 25.93], [-2.4, -1.33, 36.57], [-1.12, -2.32, 34.39], [-2.61, -2.93, 33.32], [-2.39, -1.34, 32.23], [-1.1, -2.32, 30.16], [-2.37, -1.33, 28.1], [-2.6, -2.94, 27.05], [-1.13, -2.32, 25.94], [-3.45, 1.25, 36.57], [-2.17, 0.26, 34.39], [-3.66, -0.35, 33.32], [-3.44, 1.24, 32.23], [-2.16, 0.28, 30.15], [-3.43, 1.3, 28.05], [-3.66, -0.34, 27.08], [-2.24, 0.25, 25.95], [-7.53, -7.97, 36.57], [-6.25, -8.96, 34.39], [-4.71, 2.23, 33.32], [-7.52, -7.97, 32.23], [-6.24, -8.95, 30.14], [-7.49, -8.0, 28.02], [-4.74, 2.22, 26.92], [-6.3, -8.96, 25.66], [-6.21, 1.62, 36.57], [-4.93, 0.63, 34.39], [-6.42, 0.02, 33.32], [-6.2, 1.61, 32.23], [-4.93, 0.64, 30.15], [-6.2, 1.64, 28.03], [-6.44, 0.01, 26.99], [-4.91, 0.58, 25.98], [-7.26, 4.2, 36.57], [-5.98, 3.21, 34.39], [-7.47, 2.6, 33.32], [-7.25, 4.19, 32.23], [-5.97, 3.22, 30.13], [-7.24, 4.19, 28.04], [-7.51, 2.58, 26.97], [-6.01, 3.24, 25.85], [-3.71, -10.92, 36.57], [-10.07, -6.01, 34.39], [-0.9, -0.72, 33.32], [-3.71, -10.92, 32.23], [-10.06, -6.0, 30.13], [-3.71, -10.9, 28.01], [-0.9, -0.72, 26.96], [-10.02, -6.01, 25.96], [-4.77, -8.34, 36.57], [-3.49, -9.33, 34.39], [-4.98, -9.94, 33.32], [-4.76, -8.34, 32.23], [-3.5, -9.32, 30.13], [-4.79, -8.35, 28.0], [-4.99, -9.95, 26.91], [-3.47, -9.25, 25.8], [-5.82, -5.76, 36.57], [-4.54, -6.74, 34.39], [-6.03, -7.36, 33.32], [-5.81, -5.76, 32.23], [-4.55, -6.75, 30.12], [-5.82, -5.77, 27.95], [-6.04, -7.36, 26.87], [-4.53, -6.79, 25.88], [-8.58, -5.39, 36.57], [-7.3, -6.38, 34.39], [-8.79, -6.99, 33.32], [-8.57, -5.39, 32.23], [-7.29, -6.38, 30.12], [-8.54, -5.39, 28.05], [-8.77, -7.01, 26.98], [-7.4, -6.4, 25.83], [-9.63, -2.81, 36.57], [-8.35, -3.79, 34.39], [-9.84, -4.41, 33.32], [-9.62, -2.81, 32.23], [-8.35, -3.8, 30.14], [-9.62, -2.82, 28.06], [-9.84, -4.41, 26.97], [-8.41, -3.8, 25.88], [-3.05, -6.13, 36.57], [-9.41, -1.21, 34.39], [-3.27, -7.73, 33.32], [-3.05, -6.13, 32.23], [-9.41, -1.22, 30.14], [-3.08, -6.14, 28.03], [-3.27, -7.73, 26.96], [-9.37, -1.23, 25.92], [-6.87, -3.18, 36.57], [-5.59, -4.16, 34.39], [-7.08, -4.78, 33.32], [-6.86, -3.18, 32.23], [-5.6, -4.19, 30.13], [-6.87, -3.21, 28.02], [-7.05, -4.76, 26.88], [-5.55, -4.03, 25.77]], "largest_force_eV_per_A": 0.036}, "notes_on_the_results": {"warnings": ["The joined cell has rearranged, moving an atom of B in CuBSe₂ by 1.4 Å, and another search could end elsewhere.", "The crystals have begun to react or mix, and the values include that. These atoms have lost at least half of their shortest bonds to their own crystal, and are bonded to the other: 3 B of CuBSe₂ (from Se to Cr), 1 Se of CuBSe₂ (from B to Cr) and 1 Se of CuBSe₂ (from Cu to Cr)."]}, "run_times": ["structure search with the learned potential PET-MAD and D3 (248 atoms): 498 s on 16 vCPUs (AMD EPYC).", "r²SCAN+rVV10 potentials and edges of a bulk crystal in our DFT code (8 atoms): 9 s on 16 vCPUs (AMD EPYC).", "HSE06 band edges of a bulk crystal in our DFT code (8 atoms): 15 s on 16 vCPUs (AMD EPYC).", "r²SCAN+rVV10 relaxation of a slab in our DFT code, 3 runs (120 to 248 atoms): 122 to 3,811 s each on 16 vCPUs (AMD EPYC, Intel Xeon).", "r²SCAN+rVV10 single point of a slab in our DFT code (248 atoms): 707 s on 60 vCPUs (Intel Xeon).", "r²SCAN+rVV10 single point of a slab in our DFT code, 2 runs (120 to 128 atoms): 216 to 339 s each on 16 vCPUs (AMD EPYC, Intel Xeon)."]}